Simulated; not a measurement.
{"film": "amorphous Ga–Zn oxide (Ga:Zn = 1:2)", "defect": "one H in an oxygen vacancy", "series": "Single H atoms in oxygen vacancies in amorphous Ga–Zn oxide (Ga:Zn = 1:2), from site to site", "method": "Plane-wave PAW DFT in our DFT code, at the one k-point (¼, ¼, ¼) and at the film's own fixed lattice. r²SCAN found the structures, with the middle of a smooth cutoff at 330 eV in the searches and then at 540 eV. HSE06, DD-PBE0 and HISS are single points at those structures, at 510 eV. DD-PBE0 has 1/ε∞ = 0.302 of exact exchange, by the film's calculated ε∞, and HISS is a double range-separated hybrid. An even number of electrons was relaxed without spin, and then tested for a lower magnetic state in r²SCAN, but in the hybrids only at saddles with a narrow gap. \"HSE06, relaxed\" is no single point, but has each structure converged again in HSE06. At each charge DFT relaxed starting structures about the site, and for a full shell that stayed there a learned potential proposed more. The lowest form at the site was taken, which needn't be the lowest in the cell. Where hops were searched, it then settled, step by step, into any lower minimum that it reaches with its electrons kept, either over less than 0.2 eV or, if that minimum is no hop away, by a way no higher than its lowest hop. Values are for the settled form unless they say otherwise. Only forms with the H on metal were searched, and a hydroxyl beside trapped electrons may lie lower. Further electrons count as the defect's if a metal within 4.2 Å of the H has a good share of them, so their trap may be a new bond beside it. Some starts at −1 moved metals or an O by 1 to 3 Å to make room for one, and how fast such a form arises is unknown. The learned potential followed up only the first round of those starts, and only where that gave a new or lower form. A hop moves an O or H by over 1.5 Å to another site, or changes what an H is bonded to. It keeps any trapped electrons at every minimum and saddle on its way, and in r²SCAN has a barrier back of at least 0.15 eV. Its barrier is r²SCAN's highest saddle over the start, with no zero-point energy or correction for images. Where it has several, those within 0.1 eV of that one were tested too, and some lower ones, as where its prefactor is large. Its rate adds the waiting time over any of them that lengthens the wait by a quarter or more in some method. An untested one may still be the slowest. A rate is along that one way, and counts no time in any minimum but the start. A hop's end may fall further. A single hop may be undone, so these aren't the activation energies of diffusion. Climbing-image nudged elastic bands (NEBs) ran towards the likeliest neighbouring minima. A saddle was sought at each hump, and any that converged was relaxed down both sides, until saddles, or NEBs with no hump, joined the two ends, or a few rounds had run. The lowest hops found are given, with each sort of end in turn. Rates are from harmonic transition-state theory with quantum modes and no thermal expansion, times Skodje and Truhlar's tunnelling factor for a parabolic barrier. A prefactor is one saddle's rate divided by exp(−barrier/kT), so it includes the zero-point energy, which the barrier leaves out. Every method's rate has r²SCAN's prefactor, in which any other mode within 15 cm⁻¹ of zero counts as 15. The modes are the whole cell's, at the lower cutoff. Structures and charges are r²SCAN's. In, Ga and Zn count as bonded to O within 2.65, 2.35 and 2.5 Å, and to H within 2.45, 2.2 and 2.25. A bond to O is broken or made if it passes that by 0.15 Å on both sides. Coordinates are in Å from the O, the vacant site, the H or the middle of two H.", "film's_making": "The film is modelled by 7 cubic, periodic and stoichiometric cells of 156 atoms, with no surface and no hydrogen of their own. A learned potential cooled each from a melt, at 30 K/ps from 1,900 to 700 K, at no pressure. Most compositions were cooled more slowly, but those like this one then tend to crystallise. 1 more of this film's cells was dropped for beginning to crystallise. r²SCAN relaxed the cells to zero pressure, though a cube keeps a shear stress of about 1 GPa, and aged them: it put a vacancy (neutral, and +2) or a proton at each O, or a hydride beside each metal atom, relaxed, undid that and relaxed again, and kept any form that was over 0.04 eV lower with no O–O or metal–metal bond. A wider search can still find lower ones. A sputtered or ALD film isn't made so, and its structure may differ.", "known_errors": "At 34 sites r²SCAN's search was repeated with twice the effort and another seed. Of their 50 lowest barriers, 37 stayed within 0.05 eV. The rest moved by a median of 24%, and three several-fold, mostly as the defect began in another form. At the full cutoff and with opposite finite differences, 12 hops' r²SCAN prefactors moved by 0.08 of a decade (root mean square; 20%), but the harmonic approximation itself wasn't tested. Converged again in cells eight times as large, in r²SCAN at the lower cutoff, 61 barriers moved by 0.10 eV (root mean square; 12% of their mean), and most where the defect rearranges the film widely. Nine more had saddles whose filled level lay over r²SCAN's conduction edge or within 0.3 eV of it, and at least four of those ionised. Even with their electrons kept at the defect, the nine fell by 25% on average (17% in HSE06 at those structures), and two by over 75%. At the same structures, 31 r²SCAN barriers differed in VASP by 0.05 eV (root mean square; 6%). Against the RPA at the same structures, 36 barriers of defects with H were on average 12% lower in r²SCAN, and 7 to 8% in HSE06 and DD-PBE0, while HISS's scattered by 12%. For 24 of bare vacancies, the root mean square difference was 5% in HSE06 and DD-PBE0, 10% in r²SCAN and 14% in HISS.", "lab_check": "We found no measured barrier or rate that is known to be this defect's, so these values are unchecked. Models of films' anneals and transistors' drift that were built on like calculations have missed their tests against measurements.", "cell": {"atoms": "Ga24 Zn48 O84", "side_Å": 12.56, "film's_density_g/cm³": 5.14}, "site": "cell 4, site 75 (Ga3), an O that was chosen at random, apart from its cell's others", "charges": [{"charge": "+1", "start": {"vacant_O_site_in_the_perfect_film": {"its_metals_(and_how_many_O_each_has)": "Ga at 1.84 Å (4 O), Ga at 1.90 Å (4 O), Ga at 2.03 Å (5 O)", "Bader_charge_e": -1.32, "electron's_potential_energy_over_the_mean_at_O_eV": -0.45}, "hydrogen_is": "H on metal", "hydrogen": [{"nearest_O_Å": 2.564, "its_metals": "Ga at 1.71 Å (3 O), Ga at 1.74 Å (3 O)", "Bader_charge_e": -0.47}]}, "search": "49 relaxations at neighbouring places, 44 NEBs and 50 saddles", "hops": [{"hop": "from H on metal to a hydroxyl", "saddles_on_the_way": 3, "H_moves_Å": [3.8], "film's_change": {"furthest_move": "O by 1.87 Å", "move_over_0.5_Å": "6 O, 2 Ga and 6 Zn", "bonds_broken": "2 Ga–O and 9 Zn–O", "bonds_made": "1 Ga–O and 8 Zn–O"}, "saddle": {"its_unstable_mode_moves_most": "H", "hydrogen": [{"nearest_O_Å": 1.294, "next_O_Å": 2.67, "between_those_O_Å": 3.26, "nearest_O's_metals": "Zn at 2.05 Å (4 O), Zn at 2.11 Å (4 O), Zn at 2.14 Å (4 O), Zn at 2.30 Å (4 O)", "Bader_charge_e": 0.13}], "atoms_within_3.5_Å_of_the_moving_H_xyz": "H 0.00 0.00 0.00; O 1.13 0.61 0.13; Ga -1.76 -0.35 0.59; Zn -0.36 2.09 0.56; Zn 1.58 -1.16 1.06; O -1.67 1.24 1.68; O -1.32 2.33 -1.18; Zn 3.05 0.52 -0.74; O 0.64 -2.75 1.58; O -3.14 -0.09 -0.85; Ga -2.27 1.01 -2.11; Zn 2.27 1.60 1.88; Zn -1.25 -3.06 0.64; O -2.57 -1.81 1.37", "imaginary_wavenumber_cm⁻¹": 1325}, "end": {"hydrogen_is": "a hydroxyl", "hydrogen": [{"nearest_O_Å": 0.974, "next_O_Å": 1.9, "between_those_O_Å": 2.82, "nearest_O's_metals": "Zn at 1.92 Å (4 O), Zn at 1.96 Å (4 O)", "Bader_charge_e": 0.6}], "trapped_electrons": {"of_the_highest_filled_level": "Ga with 3 O has 26% (and gains 0.77 e), Zn with 3 O has 19% (and gains 0.33 e)", "closest_of_those_metals": "Ga–Zn at 2.65 Å, against 4.01 in the perfect film"}}, "end_over_the_start_eV": {"r²SCAN": 0.55, "HSE06": 0.55, "DD-PBE0": 0.6, "HISS": 0.75, "HSE06, relaxed": 0.51}, "barrier_eV": {"r²SCAN": 1.32, "HSE06": 1.41, "DD-PBE0": 1.49, "HISS": 1.67, "HSE06, relaxed": 1.41}, "barrier's_range_across_methods": {"eV": 0.34, "percent_of_their_mean": 24}, "zero-point_change_eV": -0.12, "rates": {"100 °C": {"prefactor_THz": 29000.0, "log10_of_the_rate_per_second": {"r²SCAN": -1.4, "HSE06": -2.6, "DD-PBE0": -3.6, "HISS": -6.0, "HSE06, relaxed": -2.6}, "range_in_decades": 4.7, "H's_rate_over_D's": 4.8}, "250 °C": {"prefactor_THz": 6900.0, "log10_of_the_rate_per_second": {"r²SCAN": 3.1, "HSE06": 2.2, "DD-PBE0": 1.5, "HISS": -0.2, "HSE06, relaxed": 2.2}, "range_in_decades": 3.3, "H's_rate_over_D's": 2.4}, "400 °C": {"prefactor_THz": 4100.0, "log10_of_the_rate_per_second": {"r²SCAN": 5.7, "HSE06": 5.0, "DD-PBE0": 4.5, "HISS": 3.1, "HSE06, relaxed": 5.0}, "range_in_decades": 2.6, "H's_rate_over_D's": 1.9}}, "notes": ["Its prefactor is unusually large, as the modes are much softer at the saddle. The harmonic rate may be too high, or another of its saddles may limit it."]}, {"hop": "from H on metal to a hydroxyl", "saddles_on_the_way": 2, "H_moves_Å": [1.51], "film's_change": {"furthest_move": "O by 1.97 Å", "move_over_0.5_Å": "4 O, 1 Ga and 3 Zn", "bonds_broken": "2 Ga–O and 5 Zn–O", "bonds_made": "3 Zn–O"}, "saddle": {"its_unstable_mode_moves_most": "H", "hydrogen": [{"nearest_O_Å": 1.39, "next_O_Å": 2.81, "between_those_O_Å": 4.09, "nearest_O's_metals": "Ga at 1.84 Å (3 O), Zn at 1.94 Å (4 O), Zn at 2.21 Å (4 O)", "its_metals": "Ga at 1.85 Å (3 O), Ga at 1.87 Å (3 O)", "Bader_charge_e": 0.02}], "atoms_within_3.5_Å_of_the_moving_H_xyz": "H 0.00 0.00 0.00; O 0.49 -0.68 1.11; Ga -0.49 1.42 -1.08; Ga -0.83 0.50 1.60; O 0.11 0.70 -2.72; O -2.56 -0.07 1.38; O 0.36 2.93 -0.22; Zn 0.53 -2.59 1.45; Zn 2.63 -0.58 1.62; O -0.19 1.85 2.60; Zn 1.30 2.57 1.48; O 0.26 -3.20 -0.41; O 2.78 1.32 1.32; Ga -3.35 -0.88 -0.18", "imaginary_wavenumber_cm⁻¹": 1302}, "end": {"hydrogen_is": "a hydroxyl", "hydrogen": [{"nearest_O_Å": 0.974, "next_O_Å": 2.16, "between_those_O_Å": 2.73, "nearest_O's_metals": "Ga at 1.95 Å (3 O), Zn at 1.99 Å (4 O), Zn at 2.34 Å (4 O)", "Bader_charge_e": 0.59}], "trapped_electrons": {"of_the_highest_filled_level": "Ga with 3 O has 17% (and gains 0.63 e), Ga with 3 O has 15% (and gains 0.56 e)", "closest_of_those_metals": "Ga–Ga at 2.43 Å, against 3.29 in the perfect film"}}, "end_over_the_start_eV": {"r²SCAN": -0.09, "HSE06": -0.15, "DD-PBE0": -0.12, "HISS": -0.05, "HSE06, relaxed": -0.15}, "barrier_eV": {"r²SCAN": 1.51, "HSE06": 1.55, "DD-PBE0": 1.62, "HISS": 1.77, "HSE06, relaxed": 1.55}, "barrier's_range_across_methods": {"eV": 0.26, "percent_of_their_mean": 16}, "zero-point_change_eV": -0.1, "rates": {"100 °C": {"prefactor_THz": 11000.0, "log10_of_the_rate_per_second": {"r²SCAN": -4.4, "HSE06": -4.8, "DD-PBE0": -5.8, "HISS": -7.9, "HSE06, relaxed": -4.8}, "range_in_decades": 3.5, "H's_rate_over_D's": 4.2}, "250 °C": {"prefactor_THz": 3200.0, "log10_of_the_rate_per_second": {"r²SCAN": 0.9, "HSE06": 0.6, "DD-PBE0": -0.1, "HISS": -1.6, "HSE06, relaxed": 0.6}, "range_in_decades": 2.5, "H's_rate_over_D's": 2.2}, "400 °C": {"prefactor_THz": 2000.0, "log10_of_the_rate_per_second": {"r²SCAN": 4.0, "HSE06": 3.7, "DD-PBE0": 3.2, "HISS": 2.0, "HSE06, relaxed": 3.7}, "range_in_decades": 1.9, "H's_rate_over_D's": 1.8}}, "notes": ["Its prefactor is unusually large, as the modes are much softer at the saddle. The harmonic rate may be too high, or another of its saddles may limit it."]}, {"hop": "H moves among the metals", "saddles_on_the_way": 2, "H_moves_Å": [3.66], "film's_change": {"furthest_move": "O by 1.09 Å", "move_over_0.5_Å": "2 O, 1 Ga and 3 Zn", "bonds_broken": "3 Zn–O", "bonds_made": "1 Ga–O and 2 Zn–O"}, "saddle": {"its_unstable_mode_moves_most": "H", "hydrogen": [{"nearest_O_Å": 2.404, "its_metals": "Ga at 1.71 Å (3 O), Zn at 1.95 Å (3 O)", "Bader_charge_e": -0.43}], "atoms_within_3.5_Å_of_the_moving_H_xyz": "H 0.00 0.00 0.00; Ga 0.30 -1.40 0.93; Zn 0.33 1.89 -0.34; O 1.94 0.90 -1.10; O -1.36 -2.02 0.27; O 1.44 -0.33 1.96; O -0.71 0.09 -2.54; Zn -2.18 0.86 -1.35; Ga 1.11 0.07 -2.53; Zn 2.70 0.44 0.69; O -3.06 0.42 0.24; O -1.06 2.52 -1.62; O -0.76 1.47 2.92; Ga -3.03 -1.31 0.73; O 0.84 3.25 0.93; O 0.82 -3.07 1.45", "imaginary_wavenumber_cm⁻¹": 143}, "end": {"hydrogen_is": "H on metal", "hydrogen": [{"nearest_O_Å": 2.661, "its_metals": "Zn at 1.64 Å (3 O), Zn at 1.74 Å (4 O)", "Bader_charge_e": -0.41}]}, "end_over_the_start_eV": {"r²SCAN": 1.62, "HSE06": 1.67, "DD-PBE0": 1.67, "HISS": 1.73, "HSE06, relaxed": 1.67}, "barrier_eV": {"r²SCAN": 2.04, "HSE06": 2.09, "DD-PBE0": 2.12, "HISS": 2.23, "HSE06, relaxed": 2.1}, "barrier's_range_across_methods": {"eV": 0.19, "percent_of_their_mean": 9}, "zero-point_change_eV": -0.03, "rates": {"100 °C": {"prefactor_THz": 7.3, "log10_of_the_rate_per_second": {"r²SCAN": -14.8, "HSE06": -15.4, "DD-PBE0": -15.7, "HISS": -17.3, "HSE06, relaxed": -15.5}, "range_in_decades": 2.5, "H's_rate_over_D's": 1.3}, "250 °C": {"prefactor_THz": 5.9, "log10_of_the_rate_per_second": {"r²SCAN": -6.9, "HSE06": -7.4, "DD-PBE0": -7.6, "HISS": -8.7, "HSE06, relaxed": -7.4}, "range_in_decades": 1.8, "H's_rate_over_D's": 1.2}, "400 °C": {"prefactor_THz": 5.4, "log10_of_the_rate_per_second": {"r²SCAN": -2.6, "HSE06": -2.9, "DD-PBE0": -3.1, "HISS": -4.0, "HSE06, relaxed": -3.0}, "range_in_decades": 1.4, "H's_rate_over_D's": 1.2}}}]}], "note_on_the_runs": "A run of rough relaxations has up to four, with the time of all and the steps of the longest.", "run_times": ["rough r²SCAN relaxations of a search, in our DFT code, 14 runs (156 atoms): 348 to 3,075 s each on 4 vCPUs (AMD EPYC, Intel Xeon).", "rough r²SCAN bands, with their saddles and descents, in our DFT code, 44 runs (156 atoms): 125 to 5,779 s each on 4 vCPUs (AMD EPYC, Intel Xeon).", "r²SCAN saddle search and single point, in our DFT code, 3 runs (156 atoms): 170 to 891 s each on 8 vCPUs (AMD EPYC, Intel Xeon).", "single points in HSE06, DD-PBE0, HISS, with the search for lower states, in our DFT code, 6 runs (156 atoms): 39 to 65 s each on one H100.", "HSE06 saddle search and single point, in our DFT code, 3 runs (156 atoms): 24 to 33 s each on one H100.", "r²SCAN relaxation and single point, in our DFT code, 3 runs (156 atoms): 141 to 194 s each on 8 vCPUs (AMD EPYC).", "HSE06 relaxation and single point, in our DFT code, 3 runs (156 atoms): 24 to 40 s each on one H100.", "the whole cell's rough r²SCAN force constants, by finite differences, in our DFT code, 4 runs (156 atoms): 151 to 173 s each on one H100."]}